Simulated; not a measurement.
{"series": "Selective deposition: Ru(dmpd)₂ [bis(2,4-dimethylpentadienyl)ruthenium] on a layer of each inhibitor on amorphous Si₃N₄ with 4.3 NH₂ and 4.3 NH per nm²", "what_changes": "the inhibitor", "about": "These values are gathered from the members' own records, and the series may have further members that aren't given here. A pair of members is compared in the methods that have both. The methods disagree on it if two put it in opposite orders, each by more than any stated margin, and it's otherwise too close to tell if one is within that margin. Signs are counted likewise. A percentage is null where the mean size is within the margin. Agreement between methods doesn't show that they're right.", "quantities": [{"quantity": "the whole precursor's adsorption energy on the full layer, in eV", "methods_and_checks": ["Plane-wave PAW DFT on slabs in the DFT code. Learned potentials proposed the structures, r²SCAN+rVV10 converged them, and any other method is a single point on those. Energies have no zero-point terms. Each member has the fastest of its searched reactions, by transition-state theory at 250 °C and 10 Pa, so the sort can change along the series. A product can fall back until its by-product leaves, or until a further step uses it up, which is assumed to take a second. An H atom that splits off an arriving molecule on a metal is assumed not to return. The layer is one packing in a small periodic cell, on an ideal slab, and a missing molecule repeats in every cell. A real layer has a range of gaps, and boundaries and dirt, and can spread aside to make room. A co-reactant can also change it, as by hydrolysing a silane's remaining ligands. So these numbers don't say whether a real film grows. No barrier in a layer has been checked against a measurement. Forty cases on layers were searched again, from another seed and with twice the effort. In r²SCAN+rVV10, 76 bound states moved by 0.06 eV on average (5% of the binding), and three were lower by 0.2 to 0.9 eV. 126 reactions' tops moved by 0.15 eV (13% of their mean distance from the gas's level): 12 were lower by 0.2 to 1.3 eV, and 14 higher by 0.2 to 1.0. So the fastest rate at 250 °C moved over a hundredfold on 17 of 75 faces. Both searches share their potentials and their rules for sites, and can miss the same path. These are calculated steps on ideal slabs, and no forecast of whether or where a film grows, even where the methods agree. A rule that we built on such steps called 22 of 50 published cases of selective deposition rightly (44%), where always saying “no selectivity” gets 25."], "members": [{"member": "AcOH [acetic acid]", "r²SCAN+rVV10": -0.81, "rev-vdW-DF2": -0.67, "optB88-vdW": -1.03, "HSE06-D3(BJ)": -0.77, "ωB97M-V": -0.95}, {"member": "Hacac [acetylacetone (enol)]", "r²SCAN+rVV10": -0.69, "rev-vdW-DF2": -0.61, "optB88-vdW": -0.91, "HSE06-D3(BJ)": -0.71, "ωB97M-V": -0.8}], "agreement": {"margin": 0.1, "all methods": {"on_each_member's_sign": {"agree": 2, "disagree": 0}, "on_each_pair's_order": {"agree": 0, "disagree": 0, "too_close_to_tell": 1}}, "rev-vdW-DF2 against r²SCAN+rVV10": {"on_each_member's_sign": {"agree": 2, "disagree": 0}, "on_each_pair's_order": {"agree": 0, "disagree": 0, "too_close_to_tell": 1}, "mean_difference": 0.11, "mean_absolute_difference_as_percent_of_the_mean_size": 14.7, "mean_absolute_difference_in_changes_between_members_as_percent_of_their_mean_size": 50.0}, "optB88-vdW against r²SCAN+rVV10": {"on_each_member's_sign": {"agree": 2, "disagree": 0}, "on_each_pair's_order": {"agree": 1, "disagree": 0}, "mean_difference": -0.22, "mean_absolute_difference_as_percent_of_the_mean_size": 29.3, "mean_absolute_difference_in_changes_between_members_as_percent_of_their_mean_size": 0.0}, "HSE06-D3(BJ) against r²SCAN+rVV10": {"on_each_member's_sign": {"agree": 2, "disagree": 0}, "on_each_pair's_order": {"agree": 0, "disagree": 0, "too_close_to_tell": 1}, "mean_difference": 0.01, "mean_absolute_difference_as_percent_of_the_mean_size": 4.0, "mean_absolute_difference_in_changes_between_members_as_percent_of_their_mean_size": 50.0}, "ωB97M-V against r²SCAN+rVV10": {"on_each_member's_sign": {"agree": 2, "disagree": 0}, "on_each_pair's_order": {"agree": 1, "disagree": 0}, "mean_difference": -0.125, "mean_absolute_difference_as_percent_of_the_mean_size": 16.7, "mean_absolute_difference_in_changes_between_members_as_percent_of_their_mean_size": 25.0}}}, {"quantity": "the energy of the fastest reaction's top on the full layer, from the reactants, in eV", "methods_and_checks": ["Plane-wave PAW DFT on slabs in the DFT code. Learned potentials proposed the structures, r²SCAN+rVV10 converged them, and any other method is a single point on those. Energies have no zero-point terms. Each member has the fastest of its searched reactions, by transition-state theory at 250 °C and 10 Pa, so the sort can change along the series. A product can fall back until its by-product leaves, or until a further step uses it up, which is assumed to take a second. An H atom that splits off an arriving molecule on a metal is assumed not to return. The layer is one packing in a small periodic cell, on an ideal slab, and a missing molecule repeats in every cell. A real layer has a range of gaps, and boundaries and dirt, and can spread aside to make room. A co-reactant can also change it, as by hydrolysing a silane's remaining ligands. So these numbers don't say whether a real film grows. No barrier in a layer has been checked against a measurement. Forty cases on layers were searched again, from another seed and with twice the effort. In r²SCAN+rVV10, 76 bound states moved by 0.06 eV on average (5% of the binding), and three were lower by 0.2 to 0.9 eV. 126 reactions' tops moved by 0.15 eV (13% of their mean distance from the gas's level): 12 were lower by 0.2 to 1.3 eV, and 14 higher by 0.2 to 1.0. So the fastest rate at 250 °C moved over a hundredfold on 17 of 75 faces. Both searches share their potentials and their rules for sites, and can miss the same path. These are calculated steps on ideal slabs, and no forecast of whether or where a film grows, even where the methods agree. A rule that we built on such steps called 22 of 50 published cases of selective deposition rightly (44%), where always saying “no selectivity” gets 25."], "members": [{"member": "AcOH [acetic acid]", "note": "N–H* + Ru(dmpd)₂ → N–Ru(dmpd)* + Hdmpd.", "r²SCAN+rVV10": 2.65, "rev-vdW-DF2": 2.86, "optB88-vdW": 2.44, "HSE06-D3(BJ)": 2.89, "ωB97M-V": 2.71}, {"member": "Hacac [acetylacetone (enol)]", "note": "[C₅H₇O₂]* + Ru(dmpd)₂ → dmpd* + [C₅H₇O₂]Ru(dmpd), where the inhibitor's group is in square brackets. Its top is a constrained structure, and no saddle.", "r²SCAN+rVV10": 7.14, "rev-vdW-DF2": 7.21, "optB88-vdW": 6.89, "HSE06-D3(BJ)": 7.47, "ωB97M-V": 7.14}], "agreement": {"margin": 0.1, "all methods": {"on_each_member's_sign": {"agree": 2, "disagree": 0}, "on_each_pair's_order": {"agree": 1, "disagree": 0}}, "rev-vdW-DF2 against r²SCAN+rVV10": {"on_each_member's_sign": {"agree": 2, "disagree": 0}, "on_each_pair's_order": {"agree": 1, "disagree": 0}, "mean_difference": 0.14, "mean_absolute_difference_as_percent_of_the_mean_size": 2.9, "mean_absolute_difference_in_changes_between_members_as_percent_of_their_mean_size": 3.1}, "optB88-vdW against r²SCAN+rVV10": {"on_each_member's_sign": {"agree": 2, "disagree": 0}, "on_each_pair's_order": {"agree": 1, "disagree": 0}, "mean_difference": -0.23, "mean_absolute_difference_as_percent_of_the_mean_size": 4.7, "mean_absolute_difference_in_changes_between_members_as_percent_of_their_mean_size": 0.9}, "HSE06-D3(BJ) against r²SCAN+rVV10": {"on_each_member's_sign": {"agree": 2, "disagree": 0}, "on_each_pair's_order": {"agree": 1, "disagree": 0}, "mean_difference": 0.285, "mean_absolute_difference_as_percent_of_the_mean_size": 5.8, "mean_absolute_difference_in_changes_between_members_as_percent_of_their_mean_size": 2.0}, "ωB97M-V against r²SCAN+rVV10": {"on_each_member's_sign": {"agree": 2, "disagree": 0}, "on_each_pair's_order": {"agree": 1, "disagree": 0}, "mean_difference": 0.03, "mean_absolute_difference_as_percent_of_the_mean_size": 0.6, "mean_absolute_difference_in_changes_between_members_as_percent_of_their_mean_size": 1.3}}}, {"quantity": "the whole precursor's adsorption energy on the layer with one molecule missing, in eV", "methods_and_checks": ["Plane-wave PAW DFT on slabs in the DFT code. Learned potentials proposed the structures, r²SCAN+rVV10 converged them, and any other method is a single point on those. Energies have no zero-point terms. Each member has the fastest of its searched reactions, by transition-state theory at 250 °C and 10 Pa, so the sort can change along the series. A product can fall back until its by-product leaves, or until a further step uses it up, which is assumed to take a second. An H atom that splits off an arriving molecule on a metal is assumed not to return. The layer is one packing in a small periodic cell, on an ideal slab, and a missing molecule repeats in every cell. A real layer has a range of gaps, and boundaries and dirt, and can spread aside to make room. A co-reactant can also change it, as by hydrolysing a silane's remaining ligands. So these numbers don't say whether a real film grows. No barrier in a layer has been checked against a measurement. Forty cases on layers were searched again, from another seed and with twice the effort. In r²SCAN+rVV10, 76 bound states moved by 0.06 eV on average (5% of the binding), and three were lower by 0.2 to 0.9 eV. 126 reactions' tops moved by 0.15 eV (13% of their mean distance from the gas's level): 12 were lower by 0.2 to 1.3 eV, and 14 higher by 0.2 to 1.0. So the fastest rate at 250 °C moved over a hundredfold on 17 of 75 faces. Both searches share their potentials and their rules for sites, and can miss the same path. These are calculated steps on ideal slabs, and no forecast of whether or where a film grows, even where the methods agree. A rule that we built on such steps called 22 of 50 published cases of selective deposition rightly (44%), where always saying “no selectivity” gets 25."], "members": [{"member": "AcOH [acetic acid]", "r²SCAN+rVV10": -0.89, "rev-vdW-DF2": -0.71, "optB88-vdW": -1.08, "HSE06-D3(BJ)": -0.87, "ωB97M-V": -1.06}, {"member": "Hacac [acetylacetone (enol)]", "r²SCAN+rVV10": -0.86, "rev-vdW-DF2": -0.8, "optB88-vdW": -1.18, "HSE06-D3(BJ)": -0.81, "ωB97M-V": -0.97}], "agreement": {"margin": 0.1, "all methods": {"on_each_member's_sign": {"agree": 2, "disagree": 0}, "on_each_pair's_order": {"agree": 0, "disagree": 0, "too_close_to_tell": 1}}, "rev-vdW-DF2 against r²SCAN+rVV10": {"on_each_member's_sign": {"agree": 2, "disagree": 0}, "on_each_pair's_order": {"agree": 0, "disagree": 0, "too_close_to_tell": 1}, "mean_difference": 0.12, "mean_absolute_difference_as_percent_of_the_mean_size": 13.7, "mean_absolute_difference_in_changes_between_members_as_percent_of_their_mean_size": null}, "optB88-vdW against r²SCAN+rVV10": {"on_each_member's_sign": {"agree": 2, "disagree": 0}, "on_each_pair's_order": {"agree": 0, "disagree": 0, "too_close_to_tell": 1}, "mean_difference": -0.255, "mean_absolute_difference_as_percent_of_the_mean_size": 29.1, "mean_absolute_difference_in_changes_between_members_as_percent_of_their_mean_size": null}, "HSE06-D3(BJ) against r²SCAN+rVV10": {"on_each_member's_sign": {"agree": 2, "disagree": 0}, "on_each_pair's_order": {"agree": 0, "disagree": 0, "too_close_to_tell": 1}, "mean_difference": 0.035, "mean_absolute_difference_as_percent_of_the_mean_size": 4.0, "mean_absolute_difference_in_changes_between_members_as_percent_of_their_mean_size": null}, "ωB97M-V against r²SCAN+rVV10": {"on_each_member's_sign": {"agree": 2, "disagree": 0}, "on_each_pair's_order": {"agree": 0, "disagree": 0, "too_close_to_tell": 1}, "mean_difference": -0.14, "mean_absolute_difference_as_percent_of_the_mean_size": 16.0, "mean_absolute_difference_in_changes_between_members_as_percent_of_their_mean_size": null}}}, {"quantity": "the energy of the fastest reaction's top on the layer with one molecule missing, from the reactants, in eV", "methods_and_checks": ["Plane-wave PAW DFT on slabs in the DFT code. Learned potentials proposed the structures, r²SCAN+rVV10 converged them, and any other method is a single point on those. Energies have no zero-point terms. Each member has the fastest of its searched reactions, by transition-state theory at 250 °C and 10 Pa, so the sort can change along the series. A product can fall back until its by-product leaves, or until a further step uses it up, which is assumed to take a second. An H atom that splits off an arriving molecule on a metal is assumed not to return. The layer is one packing in a small periodic cell, on an ideal slab, and a missing molecule repeats in every cell. A real layer has a range of gaps, and boundaries and dirt, and can spread aside to make room. A co-reactant can also change it, as by hydrolysing a silane's remaining ligands. So these numbers don't say whether a real film grows. No barrier in a layer has been checked against a measurement. Forty cases on layers were searched again, from another seed and with twice the effort. In r²SCAN+rVV10, 76 bound states moved by 0.06 eV on average (5% of the binding), and three were lower by 0.2 to 0.9 eV. 126 reactions' tops moved by 0.15 eV (13% of their mean distance from the gas's level): 12 were lower by 0.2 to 1.3 eV, and 14 higher by 0.2 to 1.0. So the fastest rate at 250 °C moved over a hundredfold on 17 of 75 faces. Both searches share their potentials and their rules for sites, and can miss the same path. These are calculated steps on ideal slabs, and no forecast of whether or where a film grows, even where the methods agree. A rule that we built on such steps called 22 of 50 published cases of selective deposition rightly (44%), where always saying “no selectivity” gets 25."], "members": [{"member": "AcOH [acetic acid]", "note": "N–H* + Ru(dmpd)₂ → N–Ru(dmpd)* + Hdmpd.", "r²SCAN+rVV10": 2.19, "rev-vdW-DF2": 2.33, "optB88-vdW": 1.9, "HSE06-D3(BJ)": 2.43, "ωB97M-V": 2.3}, {"member": "Hacac [acetylacetone (enol)]", "note": "N–H* + Ru(dmpd)₂ → N–Ru(dmpd)* + Hdmpd. ", "rev-vdW-DF2": 1.95, "optB88-vdW": 1.52, "HSE06-D3(BJ)": 2.1, "ωB97M-V": 1.86}]}]}